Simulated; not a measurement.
{"material": "P4₂/mnm GeO₂(110) on Cmc2₁ Ag₂GeS₃(010)", "family": "junctions of semiconductors and insulators", "design": {"substrate": "Ag2GeS3", "film": "GeO2", "fit": 1}, "method": "One abrupt interface between two stoichiometric slabs in vacuum, at 0 K, with the film strained to the substrate. Each crystal was relaxed beforehand in r²SCAN+rVV10 in VASP. The learned potential PET-MAD ranked its faces and endings, and with D3 chose the arrangement, and but for a ferromagnet set the film's thinning and inner displacements and each slab's far face, which DFT holds as they are. r²SCAN+rVV10 in our DFT code (PAW, 480 eV, dipole correction) relaxed up to 6 Å on each side of the interface, and the same atoms of each slab alone, for up to three pairs of endings. The values are those of the pair with the highest work of separation less what its two cuts cost in the potential. Band edges are those of the unstrained bulk crystals in HSE06, plus any spin–orbit shift from r²SCAN in VASP, lined up by the atoms' potentials in each slab's middle, and followed to the interface along any field there.", "check_against_measurements": {"summary": "The valence offsets were compared with published measurements on 103 pairs, whatever face was measured, and the conduction offsets on 40, many of them derived from measured gaps. They were 0.91 and 0.93 eV off (root mean square). Half of the valence offsets were within 0.38 eV, but 19 missed by over 1 eV, and the worst by 3.9 eV. Sorted afterwards, those with a face that is said to be made neutral by a partly filled plane, or with a warning of a field, did no better than predicting no change, and those with a gap of over 6 eV were about 1.2 eV off. The work and the dipole are unchecked. About a fifth of the library was added after this comparison: most of its magnets, ordered alloys and semimetals, every crystal of over 24 atoms, and those with Pr, Nd or a noble gas.", "properties": {"valence offset": {"bar": "missed, with a mean error in a change of 0.92 eV, against a bar of 0.35 and 1.76 for predicting no change", "least_change_taken_as_resolved": "0.95 eV"}, "conduction offset": {"bar": "missed, with a mean error in a change of 0.70 eV, against a bar of 0.35 and 1.42 for predicting no change", "least_change_taken_as_resolved": "0.95 eV"}}}, "warnings": ["Nothing tests whether the two crystals would react, or whether this interface could be grown. Other faces, endings or oxygen contents can give very different values."], "substrate": {"formula": "Ag2GeS3", "space_group": "Cmc2_1", "lattice_lengths_A": [11.71, 6.995, 6.43], "face": "(010)", "cells_in_the_ending": 1, "outer_planes_before_relaxing": "Ag₂GeS, S₂ at 0.4 Å, GeS₂ at 1.2 Å, Ag₂S at 1.5 Å", "hse06_gap_eV": 1.62, "spin_orbit_coupling_included": true, "bare_ionisation_energy_eV": 6.19, "bare_electron_affinity_eV": 4.57}, "film": {"formula": "GeO2", "space_group": "P4_2/mnm", "lattice_lengths_A": [4.4, 4.4, 2.875], "face": "(110)", "cells_in_the_ending": 1, "outer_planes_before_relaxing": "O, Ge₂O₂ at 1.2 Å, O at 2.4 Å", "hse06_gap_eV": 3.75, "spin_orbit_coupling_included": true, "bare_ionisation_energy_eV": 9.19, "bare_electron_affinity_eV": 5.44}, "fit": "4 cells of GeO₂(110) on 1 of Ag₂GeS₃(010), with [1-10] along [001], in 75.3 Å² and 228 atoms; the film is strained by +3.4% and +1.8% in the plane and −0.5% along its normal", "values": {"valence_offset_eV": -2.35, "conduction_offset_eV": -0.22, "work_of_separation_J_per_m2": 0.89, "shortest_distance_across_A": 1.86, "interface_dipole_eV": 0.64, "alignment": "staggered (type II), with the lower conduction edge in GeO₂ and the higher valence edge in Ag₂GeS₃"}, "standard_errors": {}, "definitions": {"valence_offset_eV": "The film's valence edge less the substrate's.", "conduction_offset_eV": "The film's conduction edge less the substrate's.", "work_of_separation_J_per_m2": "The energy to part the interface into two relaxed slabs, with the film still strained.", "shortest_distance_across_A": "The shortest distance between an atom of the substrate and one of the film.", "interface_dipole_eV": "How far joining raises the film's levels against the substrate's, from where a common vacuum level puts them."}, "search": ["the learned potential PET-MAD, with D3's dispersion, relaxed 32 placings, and has a work of separation of 0.79 J/m² for this one", "Ag₂GeS₃ ends, before relaxing and in one cell of its face, in Ag₂GeS, S₂ at 0.4 Å, GeS₂ at 1.2 Å, Ag₂S at 1.5 Å", "GeO₂ ends, before relaxing and in one cell of its face, in O, Ge₂O₂ at 1.2 Å, O at 2.4 Å"], "other_endings": [], "bonding": "shortest distance across 1.86 Å (O–Ge, the film's atom first); contacts within 1.17 times their covalent radii and 0.7 Å of both atoms' shortest: O–Ge 1.3 per nm² at 1.86 Å, O–Ag 1.3 per nm² at 2.34 Å, Ge–S 1.3 per nm² at 2.51 Å", "structure": {"cell_A": [[6.43, 0.0, 0.0], [0.0, 11.71, 0.0], [0.0, 0.0, 56.0]], "symbols": "S Ag Ag Ge S S S S Ge Ag Ag S S Ag Ag Ge S S S S Ge Ag Ag S S Ag Ag Ge S S S S Ge Ag Ag S S Ag Ag Ge S S S S Ge Ag Ag S S Ag Ag Ge S S S S Ge Ag Ag S S Ag Ag Ge S S S S Ge Ag Ag S S Ag Ag Ge S S S S Ge Ag Ag S O Ge Ge O O O O Ge Ge O O O O Ge Ge O O O O Ge Ge O O O O Ge Ge O O O O Ge Ge O O O O Ge Ge O O O O Ge Ge O O O O Ge Ge O O O O Ge Ge O O O O Ge Ge O O O O Ge Ge O O O O Ge Ge O O O O Ge Ge O O O O Ge Ge O O O O Ge Ge O O O O Ge Ge O O O O Ge Ge O O O O Ge Ge O O O O Ge Ge O O O O Ge Ge O O O O Ge Ge O O O O Ge Ge O O O O Ge Ge O O O", "substrate_atoms": 84, "positions_from_the_learned_potential_A": [[1.33, 0.0, 7.05], [2.88, 3.69, 8.02], [2.87, 8.01, 8.02], [3.26, 0.0, 7.91], [0.58, 4.07, 7.32], [0.57, 7.64, 7.32], [4.38, 1.79, 8.29], [4.38, 9.92, 8.29], [0.15, 5.86, 8.46], [0.55, 1.87, 8.61], [0.55, 9.85, 8.61], [4.2, 5.86, 8.67], [1.04, 5.86, 10.61], [3.25, 9.85, 10.56], [3.24, 1.85, 10.56], [3.37, 5.85, 10.79], [0.78, 9.85, 11.09], [0.78, 1.86, 11.09], [3.93, 7.7, 11.8], [3.93, 4.01, 11.8], [0.18, 0.0, 12.04], [6.42, 7.66, 12.13], [6.42, 4.05, 12.13], [4.28, 0.0, 12.18], [1.06, 0.0, 14.15], [3.21, 4.05, 14.2], [3.21, 7.66, 14.2], [3.4, 0.0, 14.28], [0.72, 4.01, 14.52], [0.72, 7.7, 14.52], [3.93, 1.85, 15.3], [3.93, 9.86, 15.3], [0.18, 5.85, 15.54], [6.42, 1.8, 15.62], [6.42, 9.91, 15.62], [4.28, 5.85, 15.67], [1.06, 5.85, 17.65], [3.21, 9.91, 17.7], [3.21, 1.8, 17.7], [3.4, 5.85, 17.78], [0.72, 9.86, 18.02], [0.72, 1.85, 18.02], [3.93, 7.7, 18.8], [3.93, 4.01, 18.8], [0.18, 0.0, 19.04], [6.42, 7.66, 19.12], [6.42, 4.05, 19.12], [4.28, 0.0, 19.17], [1.06, 0.0, 21.15], [3.21, 4.05, 21.2], [3.21, 7.66, 21.2], [3.4, 0.0, 21.28], [0.72, 4.01, 21.52], [0.72, 7.7, 21.52], [3.93, 1.85, 22.3], [3.93, 9.86, 22.3], [0.18, 5.85, 22.54], [6.42, 1.8, 22.62], [6.42, 9.91, 22.62], [4.28, 5.85, 22.67], [1.06, 5.85, 24.64], [3.21, 9.91, 24.69], [3.21, 1.8, 24.69], [3.4, 5.85, 24.78], [0.68, 9.68, 24.99], [0.75, 1.63, 24.98], [3.82, 7.67, 25.9], [3.96, 3.98, 25.72], [0.24, 11.52, 26.04], [6.24, 7.61, 26.29], [0.0, 3.94, 25.81], [4.32, 11.66, 26.28], [1.16, 11.26, 28.11], [3.3, 3.91, 28.11], [3.65, 7.66, 28.67], [3.47, 11.68, 28.41], [0.83, 3.54, 28.11], [1.16, 6.97, 28.25], [3.92, 1.82, 29.5], [4.18, 10.0, 29.64], [0.25, 5.25, 29.3], [6.31, 1.44, 29.06], [6.36, 8.99, 28.99], [4.46, 5.4, 29.73], [4.22, 4.86, 48.95], [1.01, 4.86, 47.61], [4.22, 6.32, 47.89], [6.26, 6.32, 47.88], [2.19, 6.32, 47.88], [4.22, 4.86, 46.54], [1.01, 4.86, 45.8], [4.22, 4.86, 44.67], [1.01, 6.32, 44.58], [2.97, 6.32, 44.62], [5.48, 6.32, 44.62], [1.01, 4.86, 43.43], [4.23, 4.86, 42.73], [1.01, 4.86, 41.53], [4.22, 6.32, 41.53], [6.2, 6.32, 41.53], [2.25, 6.33, 41.53], [4.22, 4.86, 40.33], [1.01, 4.86, 39.63], [4.23, 4.86, 38.43], [1.01, 6.32, 38.43], [2.99, 6.32, 38.43], [5.46, 6.33, 38.43], [1.01, 4.86, 37.24], [4.23, 4.86, 36.53], [1.01, 4.85, 35.33], [4.23, 6.3, 35.38], [6.2, 6.31, 35.33], [2.26, 6.31, 35.33], [4.22, 4.85, 34.11], [1.02, 4.86, 33.36], [4.25, 4.88, 32.2], [1.01, 6.41, 32.23], [3.02, 6.37, 32.17], [5.46, 6.38, 32.27], [0.99, 4.97, 30.96], [4.22, 7.78, 48.95], [1.01, 7.78, 47.61], [4.22, 9.25, 47.89], [6.26, 9.25, 47.88], [2.19, 9.25, 47.88], [4.22, 7.78, 46.54], [1.01, 7.78, 45.8], [4.22, 7.78, 44.67], [1.01, 9.25, 44.58], [2.97, 9.25, 44.62], [5.48, 9.25, 44.62], [1.01, 7.78, 43.43], [4.23, 7.78, 42.73], [1.01, 7.78, 41.53], [4.22, 9.25, 41.53], [6.2, 9.24, 41.53], [2.25, 9.25, 41.53], [4.22, 7.78, 40.33], [1.01, 7.78, 39.63], [4.23, 7.78, 38.43], [1.01, 9.25, 38.43], [2.99, 9.24, 38.43], [5.46, 9.25, 38.43], [1.01, 7.78, 37.24], [4.23, 7.78, 36.53], [1.01, 7.79, 35.36], [4.22, 9.26, 35.4], [6.19, 9.25, 35.36], [2.26, 9.26, 35.36], [4.22, 7.78, 34.22], [1.03, 7.81, 33.49], [4.22, 7.79, 32.44], [1.03, 9.27, 32.2], [3.01, 9.21, 32.24], [5.41, 9.21, 32.19], [1.0, 7.83, 31.09], [4.22, 10.71, 48.95], [1.01, 10.71, 47.61], [4.22, 0.47, 47.89], [6.26, 0.47, 47.88], [2.19, 0.47, 47.88], [4.22, 10.71, 46.54], [1.01, 10.71, 45.8], [4.22, 10.71, 44.67], [1.01, 0.47, 44.58], [2.97, 0.47, 44.62], [5.48, 0.47, 44.62], [1.01, 10.71, 43.43], [4.23, 10.71, 42.73], [1.01, 10.71, 41.53], [4.22, 0.47, 41.53], [6.2, 0.46, 41.53], [2.25, 0.47, 41.53], [4.22, 10.71, 40.33], [1.01, 10.71, 39.63], [4.23, 10.71, 38.43], [1.01, 0.47, 38.43], [2.99, 0.46, 38.43], [5.46, 0.47, 38.43], [1.01, 10.71, 37.24], [4.23, 10.71, 36.53], [1.0, 10.71, 35.34], [4.22, 0.47, 35.35], [6.19, 0.47, 35.34], [2.26, 0.47, 35.34], [4.24, 10.71, 34.14], [0.99, 10.71, 33.46], [4.21, 10.69, 32.28], [1.0, 0.43, 32.16], [3.0, 0.43, 32.18], [5.41, 0.45, 32.11], [1.01, 10.68, 31.05], [4.22, 1.93, 48.95], [1.01, 1.93, 47.61], [4.22, 3.39, 47.89], [6.26, 3.39, 47.88], [2.19, 3.39, 47.88], [4.22, 1.93, 46.54], [1.01, 1.93, 45.8], [4.22, 1.93, 44.67], [1.01, 3.39, 44.58], [2.97, 3.39, 44.62], [5.48, 3.39, 44.62], [1.01, 1.93, 43.43], [4.23, 1.93, 42.73], [1.01, 1.93, 41.53], [4.22, 3.39, 41.53], [6.2, 3.39, 41.53], [2.25, 3.4, 41.53], [4.22, 1.93, 40.33], [1.01, 1.93, 39.63], [4.23, 1.93, 38.43], [1.01, 3.39, 38.43], [2.99, 3.39, 38.43], [5.46, 3.4, 38.43], [1.01, 1.93, 37.24], [4.23, 1.93, 36.53], [1.01, 1.92, 35.33], [4.22, 3.39, 35.34], [6.2, 3.4, 35.31], [2.25, 3.4, 35.32], [4.22, 1.93, 34.11], [1.01, 1.91, 33.45], [4.19, 1.9, 32.23], [1.01, 3.34, 32.19], [3.01, 3.42, 32.09], [5.44, 3.38, 32.08], [1.02, 1.91, 31.05]], "relaxed_positions_A": [[1.33, 0.0, 7.05], [2.88, 3.69, 8.02], [2.87, 8.01, 8.02], [3.26, 0.0, 7.91], [0.58, 4.07, 7.32], [0.57, 7.64, 7.32], [4.38, 1.79, 8.29], [4.38, 9.92, 8.29], [0.15, 5.86, 8.46], [0.55, 1.87, 8.61], [0.55, 9.85, 8.61], [4.2, 5.86, 8.67], [1.04, 5.86, 10.61], [3.25, 9.85, 10.56], [3.24, 1.85, 10.56], [3.37, 5.85, 10.79], [0.78, 9.85, 11.09], [0.78, 1.86, 11.09], [3.93, 7.7, 11.8], [3.93, 4.01, 11.8], [0.18, 0.0, 12.04], [6.42, 7.66, 12.13], [6.42, 4.05, 12.13], [4.28, 0.0, 12.18], [1.06, 0.0, 14.15], [3.21, 4.05, 14.2], [3.21, 7.66, 14.2], [3.4, 0.0, 14.28], [0.72, 4.01, 14.52], [0.72, 7.7, 14.52], [3.93, 1.85, 15.3], [3.93, 9.86, 15.3], [0.18, 5.85, 15.54], [6.42, 1.8, 15.62], [6.42, 9.91, 15.62], [4.28, 5.85, 15.67], [1.06, 5.85, 17.65], [3.21, 9.91, 17.7], [3.21, 1.8, 17.7], [3.4, 5.85, 17.78], [0.72, 9.86, 18.02], [0.72, 1.85, 18.02], [3.93, 7.7, 18.8], [3.93, 4.01, 18.8], [0.18, 0.0, 19.04], [6.42, 7.66, 19.12], [6.42, 4.05, 19.12], [4.28, 0.0, 19.17], [1.06, 0.0, 21.15], [3.21, 4.05, 21.2], [3.21, 7.66, 21.2], [3.4, 0.0, 21.28], [0.72, 4.01, 21.52], [0.72, 7.7, 21.52], [3.93, 1.85, 22.3], [3.93, 9.86, 22.3], [0.18, 5.85, 22.54], [6.42, 1.8, 22.62], [6.42, 9.91, 22.62], [4.28, 5.85, 22.67], [1.06, 5.85, 24.64], [3.21, 9.91, 24.69], [3.21, 1.8, 24.69], [3.4, 5.85, 24.78], [0.68, 9.68, 24.99], [0.75, 1.62, 24.99], [3.82, 7.68, 25.91], [3.95, 3.97, 25.73], [0.24, 11.51, 26.06], [6.25, 7.62, 26.29], [-0.01, 3.94, 25.78], [4.31, 11.65, 26.31], [1.17, 11.26, 28.14], [3.3, 3.94, 28.11], [3.68, 7.65, 28.61], [3.47, 11.69, 28.43], [0.83, 3.55, 28.11], [1.16, 6.98, 28.27], [3.95, 1.85, 29.51], [4.17, 10.01, 29.67], [0.24, 5.25, 29.29], [6.32, 1.45, 29.06], [6.34, 8.97, 29.03], [4.46, 5.41, 29.73], [4.21, 4.86, 48.94], [1.0, 4.86, 47.6], [4.21, 6.32, 47.88], [6.25, 6.32, 47.87], [2.17, 6.32, 47.86], [4.21, 4.86, 46.53], [1.0, 4.86, 45.79], [4.21, 4.86, 44.66], [1.0, 6.32, 44.57], [2.96, 6.32, 44.61], [5.47, 6.32, 44.61], [1.0, 4.86, 43.42], [4.21, 4.86, 42.72], [1.0, 4.86, 41.52], [4.21, 6.32, 41.52], [6.19, 6.32, 41.52], [2.24, 6.33, 41.52], [4.21, 4.86, 40.32], [1.0, 4.86, 39.62], [4.21, 4.86, 38.42], [1.0, 6.32, 38.42], [2.98, 6.32, 38.42], [5.45, 6.33, 38.42], [1.0, 4.86, 37.23], [4.21, 4.86, 36.52], [1.0, 4.86, 35.3], [4.22, 6.3, 35.36], [6.18, 6.31, 35.33], [2.25, 6.31, 35.33], [4.2, 4.85, 34.1], [1.01, 4.86, 33.36], [4.24, 4.89, 32.18], [1.0, 6.42, 32.23], [3.01, 6.38, 32.18], [5.44, 6.4, 32.28], [0.97, 4.97, 30.97], [4.21, 7.79, 48.94], [1.0, 7.78, 47.6], [4.21, 9.25, 47.88], [6.25, 9.25, 47.87], [2.17, 9.25, 47.86], [4.21, 7.78, 46.53], [1.0, 7.78, 45.79], [4.21, 7.78, 44.66], [1.0, 9.25, 44.57], [2.96, 9.25, 44.61], [5.47, 9.25, 44.61], [1.0, 7.79, 43.42], [4.21, 7.79, 42.72], [1.0, 7.78, 41.52], [4.21, 9.25, 41.52], [6.19, 9.24, 41.52], [2.24, 9.26, 41.52], [4.21, 7.79, 40.32], [1.0, 7.79, 39.62], [4.21, 7.78, 38.42], [1.0, 9.25, 38.42], [2.98, 9.24, 38.42], [5.45, 9.26, 38.42], [1.0, 7.79, 37.23], [4.21, 7.79, 36.52], [1.0, 7.79, 35.34], [4.21, 9.27, 35.38], [6.18, 9.26, 35.35], [2.25, 9.25, 35.36], [4.2, 7.79, 34.21], [1.01, 7.82, 33.49], [4.21, 7.8, 32.43], [1.03, 9.28, 32.18], [3.0, 9.22, 32.25], [5.4, 9.21, 32.2], [0.99, 7.83, 31.09], [4.21, 10.71, 48.94], [1.0, 10.71, 47.6], [4.21, 0.47, 47.88], [6.25, 0.47, 47.87], [2.17, 0.47, 47.86], [4.21, 10.71, 46.53], [1.0, 10.71, 45.79], [4.21, 10.71, 44.66], [1.0, 0.47, 44.57], [2.96, 0.47, 44.61], [5.47, 0.47, 44.61], [1.0, 10.71, 43.42], [4.21, 10.71, 42.72], [1.0, 10.71, 41.52], [4.21, 0.47, 41.52], [6.19, 0.46, 41.52], [2.24, 0.47, 41.52], [4.21, 10.71, 40.32], [1.0, 10.71, 39.62], [4.21, 10.71, 38.42], [1.0, 0.47, 38.42], [2.98, 0.46, 38.42], [5.45, 0.47, 38.42], [1.0, 10.71, 37.23], [4.21, 10.71, 36.52], [1.0, 10.71, 35.32], [4.22, 0.47, 35.32], [6.18, 0.48, 35.33], [2.25, 0.47, 35.33], [4.23, 10.71, 34.13], [0.98, 10.72, 33.46], [4.21, 10.69, 32.24], [1.0, 0.44, 32.14], [2.99, 0.43, 32.18], [5.4, 0.45, 32.11], [1.01, 10.69, 31.04], [4.21, 1.93, 48.94], [1.0, 1.93, 47.6], [4.21, 3.39, 47.88], [6.25, 3.39, 47.87], [2.17, 3.39, 47.86], [4.21, 1.93, 46.53], [1.0, 1.93, 45.79], [4.21, 1.93, 44.66], [1.0, 3.39, 44.57], [2.96, 3.39, 44.61], [5.47, 3.39, 44.61], [1.0, 1.93, 43.42], [4.21, 1.93, 42.72], [1.0, 1.93, 41.52], [4.21, 3.39, 41.52], [6.19, 3.39, 41.52], [2.24, 3.4, 41.52], [4.21, 1.93, 40.32], [1.0, 1.93, 39.62], [4.21, 1.93, 38.42], [1.0, 3.39, 38.42], [2.98, 3.39, 38.42], [5.45, 3.4, 38.42], [1.0, 1.93, 37.23], [4.21, 1.93, 36.52], [1.0, 1.93, 35.31], [4.21, 3.39, 35.31], [6.18, 3.4, 35.32], [2.24, 3.41, 35.32], [4.21, 1.93, 34.09], [1.0, 1.92, 33.43], [4.18, 1.91, 32.19], [1.0, 3.35, 32.17], [2.99, 3.43, 32.09], [5.42, 3.39, 32.08], [1.02, 1.92, 31.05]], "largest_force_eV_per_A": 0.175}, "run_times": ["structure search with the learned potential PET-MAD and D3 (228 atoms): 940 s on 16 vCPUs (AMD EPYC).", "r²SCAN+rVV10 potentials and edges of a bulk crystal in our DFT code, 2 runs (6 to 12 atoms): 4 to 7 s each on 16 vCPUs (AMD EPYC).", "HSE06 band edges of a bulk crystal in our DFT code, 2 runs (6 to 12 atoms): 5 to 14 s each on 16 vCPUs (AMD EPYC).", "r²SCAN+rVV10 relaxation of a slab in our DFT code, 3 runs (84 to 228 atoms): 111 to 2,785 s each on 16 vCPUs (AMD EPYC, Intel Xeon).", "r²SCAN+rVV10 single point of a slab in our DFT code, 3 runs (84 to 228 atoms): 59 to 393 s each on 16 vCPUs (AMD EPYC, Intel Xeon)."]}